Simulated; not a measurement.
{"material": "F-43m AlAs(100) on I-42m Cu₂CdGeSe₄(001)", "family": "junctions of semiconductors and insulators", "design": {"substrate": "Cu2CdGeSe4", "film": "AlAs", "fit": 1}, "method": "One abrupt interface between two stoichiometric slabs in vacuum, at 0 K, with the film strained to the substrate. Indices are on the axes of each space group's standard setting. Each crystal was relaxed beforehand in r²SCAN+rVV10 in VASP. The learned potential PET-MAD ranked its faces and endings, and with D3 chose the arrangement, and but for magnetic metals and some other magnets set the film's thinning and inner displacements and each slab's far face, which DFT holds as they are. r²SCAN+rVV10 in our DFT code (PAW, 480 eV, dipole correction) relaxed up to 6 Å on each side of the interface, and the same atoms of each slab alone, for up to three pairs of endings. The values are those of the pair with the highest work of separation less the cost of its two cuts, which is the potential's less what the bare slabs gain in DFT. Band edges are those of the unstrained bulk crystals in HSE06, plus any spin–orbit shift from r²SCAN in VASP, lined up by the atoms' potentials in each slab's middle, and followed to the interface along any field there.", "check_against_measurements": {"summary": "The valence offsets were compared with published measurements on 103 pairs, whatever face was measured, and the conduction offsets on 40, many of them derived from measured gaps. They were 0.91 and 0.93 eV off (root mean square). Half of the valence offsets were within 0.38 eV, but 19 missed by over 1 eV, and the worst by 3.9 eV. Sorted afterwards, those with a face that is said to be made neutral by a partly filled plane, or with a warning of a field, did no better than predicting no change, and those with a gap of over 6 eV were about 1.2 eV off. The work and the dipole are unchecked. About a fifth of the library was added after this comparison: most of its magnets, ordered alloys and semimetals, every crystal of over 24 atoms, and those with Pr, Nd or a noble gas.", "properties": {"valence offset": {"bar": "missed, with a mean error in a change of 0.92 eV, against a bar of 0.35 and 1.76 for predicting no change", "least_change_taken_as_resolved": "0.95 eV"}, "conduction offset": {"bar": "missed, with a mean error in a change of 0.70 eV, against a bar of 0.35 and 1.42 for predicting no change", "least_change_taken_as_resolved": "0.95 eV"}}}, "warnings": ["Nothing tests how far the two crystals would react in time, or whether this interface could be grown. Other faces, endings or oxygen contents can give very different values."], "caution": "Some of these results are doubtful; see the notes after them.", "substrate": {"formula": "Cu2CdGeSe4", "space_group": "I-42m", "lattice_lengths_A": [5.754, 5.754, 11.037], "face": "(001)", "cells_in_the_ending": 1, "outer_planes_before_relaxing": "Cu, Se₂ at 1.3 Å, CdGe at 2.8 Å (the cut goes through a plane of Cu₂, and leaves it partly filled, with Cu)", "on_the_relaxed_bare_face": "each element's outermost atom lies at a depth of 0.0 Å for Cu, 0.1 Å for Se, 1.5 Å for Cd and 1.6 Å for Ge", "hse06_gap_eV": 0.83, "r2scan_rvv10_gap_without_spin_orbit_coupling_eV": 0.17, "spin_orbit_coupling_included": true, "bare_ionisation_energy_eV": 5.3, "bare_electron_affinity_eV": 4.47}, "film": {"formula": "AlAs", "space_group": "F-43m", "lattice_lengths_A": [5.667, 5.667, 5.667], "face": "(100)", "cells_in_the_ending": 2, "outer_planes_before_relaxing": "Al, As₂ at 1.4 Å, Al₂ at 2.8 Å", "on_the_relaxed_bare_face": "each element's outermost atom lies at a depth of 0.0 Å for As and 0.1 Å for Al", "note": "The lattice lengths are the unstrained crystal's, and the bare levels the strained film's.", "hse06_gap_eV": 1.98, "r2scan_rvv10_gap_without_spin_orbit_coupling_eV": 1.76, "spin_orbit_coupling_included": true, "bare_ionisation_energy_eV": 5.88, "bare_electron_affinity_eV": 3.9}, "fit": "2 cells of AlAs(100) on 1 of Cu₂CdGeSe₄(001), with [001] along [100], in 33.1 Å² and 60 atoms; the film is strained by +1.5% and +1.5% in the plane and −1.5% along its normal", "values": {"valence_offset_eV": 0.63, "conduction_offset_eV": 1.78, "work_of_separation_J_per_m2": 1.4, "shortest_distance_across_A": 2.35, "interface_dipole_eV": 1.21, "alignment": "staggered (type II), with the lower conduction edge in Cu₂CdGeSe₄ and the higher valence edge in AlAs"}, "standard_errors": {"valence_offset_eV": 0.2, "conduction_offset_eV": 0.2, "interface_dipole_eV": 0.2}, "definitions": {"valence_offset_eV": "The film's valence edge less the substrate's.", "conduction_offset_eV": "The film's conduction edge less the substrate's.", "work_of_separation_J_per_m2": "The energy to part the interface into two relaxed slabs, with the film still strained.", "shortest_distance_across_A": "The shortest distance between an atom of the substrate and one of the film.", "interface_dipole_eV": "How far joining raises the film's levels against the substrate's, from where a common vacuum level puts them.", "standard_errors": "Rough allowances for tied endings, a field in a slab, charge in r²SCAN's bands or a semimetal's gap on the k-mesh. They aren't statistical, and leave out the method's own error."}, "search": ["the learned potential PET-MAD, with D3's dispersion, relaxed 32 placings of 2 pairs of endings, and has a work of separation of 1.41 J/m² for this one", "Cu₂CdGeSe₄ ends, before relaxing and in one cell of its face, in Cu, Se₂ at 1.3 Å, CdGe at 2.8 Å (the cut goes through a plane of Cu₂, and leaves it partly filled, with Cu)", "AlAs(100) is made neutral by a partly filled outer plane, and ends, before relaxing and in 2 cells of its face, in Al, As₂ at 1.4 Å, Al₂ at 2.8 Å"], "other_endings": ["in the same DFT with AlAs ending in As, Al₂ at 1.4 Å, As₂ at 2.8 Å, which ranks 1.24 J/m² behind: valence offset −1.01 eV, conduction offset +0.15 eV, dipole +0.37 eV and work of separation 0.47 J/m², with a bare ionisation energy of 6.68 eV for AlAs and As–Cu nearest across (its joined cell's furthest atom, of Cu, moved 0.69 Å; less sure, for next to no gap in the joined cell and states deep in a bare slab's gap)"], "bonding": "shortest distance across 2.35 Å (As–Cu, the film's atom first); contacts within 1.17 times their covalent radii and 0.7 Å of both atoms' shortest: As–Cu 6.0 per nm² at 2.35 Å, Al–Se 6.0 per nm² at 2.54 Å", "structure": {"cell_A": [[5.754, 0.0, 0.0], [0.0, 5.754, 0.0], [0.0, 0.0, 53.76]], "symbols": "Cu Se Se Cd Ge Se Se Cu Cu Se Se Cd Ge Se Se Cu Cu Se Se Cd Ge Se Se Cu Cu Se Se Cd Ge Se Se Cu Al As As Al Al As As Al Al As As Al Al As As Al Al As As Al Al As As Al Al As As Al", "substrate_atoms": 32, "positions_from_the_learned_potential_A": [[2.88, 0.01, 7.36], [1.17, 4.33, 7.42], [4.6, 1.44, 7.42], [2.87, 2.88, 8.87], [5.75, 5.75, 8.95], [4.41, 4.42, 10.43], [1.34, 1.33, 10.43], [5.75, 2.88, 11.68], [2.88, 5.75, 11.68], [4.2, 1.55, 12.95], [1.55, 4.2, 12.95], [0.0, 0.0, 14.44], [2.88, 2.88, 14.44], [1.55, 1.55, 15.94], [4.2, 4.2, 15.94], [2.88, 0.0, 17.2], [0.0, 2.88, 17.2], [1.33, 4.43, 18.47], [4.43, 1.33, 18.47], [2.88, 2.88, 19.96], [0.0, 0.0, 19.96], [4.43, 4.43, 21.46], [1.33, 1.33, 21.46], [5.75, 2.88, 22.69], [2.88, 5.75, 22.72], [4.2, 1.58, 23.97], [1.55, 4.18, 23.98], [5.75, 5.75, 25.39], [2.87, 2.87, 25.49], [1.5, 1.51, 26.95], [4.24, 4.24, 26.95], [5.75, 2.88, 28.31], [5.73, 5.74, 46.16], [4.13, 1.61, 46.4], [1.61, 4.13, 46.39], [5.75, 2.87, 44.95], [2.87, 5.75, 44.95], [4.32, 4.32, 43.52], [1.42, 1.42, 43.52], [5.75, 5.75, 42.13], [2.87, 2.87, 42.13], [4.31, 1.43, 40.73], [1.43, 4.31, 40.73], [5.75, 2.87, 39.34], [2.87, 5.75, 39.34], [4.31, 4.31, 37.94], [1.43, 1.43, 37.94], [5.75, 5.75, 36.55], [2.87, 2.87, 36.55], [4.31, 1.43, 35.15], [1.43, 4.31, 35.15], [5.74, 2.87, 33.76], [2.87, 5.75, 33.75], [4.3, 4.3, 32.38], [1.43, 1.45, 32.38], [5.74, 5.75, 31.01], [2.87, 2.87, 30.95], [4.38, 1.46, 29.59], [1.36, 4.29, 29.59], [2.87, 0.0, 28.46]], "relaxed_positions_A": [[2.88, 0.01, 7.36], [1.17, 4.33, 7.42], [4.6, 1.44, 7.42], [2.87, 2.88, 8.87], [5.75, 5.75, 8.95], [4.41, 4.42, 10.43], [1.34, 1.33, 10.43], [5.75, 2.88, 11.68], [2.88, 5.75, 11.68], [4.2, 1.55, 12.95], [1.55, 4.2, 12.95], [0.0, 0.0, 14.44], [2.88, 2.88, 14.44], [1.55, 1.55, 15.94], [4.2, 4.2, 15.94], [2.88, 0.0, 17.2], [0.0, 2.88, 17.2], [1.33, 4.43, 18.47], [4.43, 1.33, 18.47], [2.88, 2.88, 19.96], [0.0, 0.0, 19.96], [4.43, 4.43, 21.46], [1.33, 1.33, 21.46], [5.75, 2.88, 22.7], [2.88, 5.75, 22.73], [4.2, 1.57, 23.96], [1.54, 4.18, 23.96], [5.75, 5.75, 25.4], [2.87, 2.88, 25.49], [1.48, 1.52, 26.97], [4.26, 4.24, 26.97], [5.75, 2.88, 28.33], [5.73, 5.74, 46.17], [4.13, 1.61, 46.41], [1.61, 4.13, 46.41], [5.75, 2.87, 44.97], [2.87, 5.75, 44.97], [4.32, 4.33, 43.54], [1.42, 1.42, 43.53], [5.75, 5.75, 42.15], [2.87, 2.88, 42.15], [4.31, 1.44, 40.75], [1.43, 4.31, 40.75], [5.75, 2.88, 39.36], [2.87, 5.75, 39.36], [4.31, 4.31, 37.96], [1.43, 1.44, 37.96], [5.75, 5.75, 36.57], [2.87, 2.88, 36.57], [4.31, 1.44, 35.17], [1.43, 4.31, 35.17], [5.75, 2.88, 33.78], [2.87, 5.75, 33.77], [4.3, 4.3, 32.39], [1.43, 1.45, 32.39], [5.74, 5.75, 31.02], [2.87, 2.88, 30.96], [4.38, 1.45, 29.6], [1.36, 4.3, 29.6], [2.87, 0.0, 28.46]], "largest_force_eV_per_A": 0.041}, "notes_on_the_results": {"known_limit": "Our DFT code often warns that a k-mesh, which is shifted off Γ, lacks the crystal's symmetry. For 107 bulk crystals with that warning, the HSE06 gaps were within 0.1 eV of VASP's. Its effect on the slabs is untested. ", "warnings": ["Cu₂CdGeSe₄'s bare levels, and so the dipole, are those of its partly filled plane, and may be far from a real surface's. So may the line-up, where the crystals hardly bond.", "AlAs's bare levels, and so the dipole, are those of its partly filled plane, and may be far from a real surface's. So may the line-up, where the crystals hardly bond.", "In r²SCAN's narrower gaps the two crystals' bands overlap, so charge that passes between them may make the offsets too small.", "Alone, the slab of AlAs has rearranged, moving an atom of Al by 1.4 Å. Its bare levels are that slab's, and the work is measured against it."]}, "run_times": ["structure search with the learned potential PET-MAD and D3 (60 atoms): 135 s on 16 vCPUs (AMD EPYC).", "r²SCAN+rVV10 potentials and edges of a bulk crystal in our DFT code, 2 runs (2 to 8 atoms): 4 to 15 s each on 16 vCPUs (AMD EPYC).", "HSE06 band edges of a bulk crystal in our DFT code, 2 runs (2 to 8 atoms): 6 to 19 s each on 16 vCPUs (AMD EPYC).", "r²SCAN+rVV10 relaxation of a slab in our DFT code, 5 runs (28 to 60 atoms): 35 to 235 s each on 16 vCPUs (AMD EPYC, Intel Xeon).", "r²SCAN+rVV10 single point of a slab in our DFT code, 5 runs (28 to 60 atoms): 15 to 55 s each on 16 vCPUs (AMD EPYC, Intel Xeon)."]}